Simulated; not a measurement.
{"series": "Diffusion of Cu along grain boundaries of W (bcc)", "what_changes": "the boundary", "about": "These values are gathered from the members' own records, and the series may have further members that aren't given here. A pair of members is compared in the methods that have both. The methods disagree on it if two put it in opposite orders, each by more than any stated margin, and it's otherwise too close to tell if one is within that margin. Signs are counted likewise. A percentage is null where the mean size is within the margin. Agreement between methods doesn't show that they're right.", "quantities": [{"quantity": "activation energy in the easiest direction, in eV", "methods_and_checks": ["r²SCAN forms and saddles in the DFT code, from a learned potential's search, with the other methods as single points on those structures, scaled to their own lattices. They're at 0 K, with one defect in a small periodic cell. Each activation energy counts from the lowest state in its own cell, so a boundary that binds the mover can have a higher one than the crystal and still carry more. H, B, C, N and O were made to travel only as interstitials. This sort missed its lab check, of activation energies in metals. Differences between guests in one metal were off by 0.41 eV, or 148% of their measured size. Differences between metals' self-diffusion were off by 0.50 eV, or 54% of their measured size. Most guests' measurements are of the triple product, which includes segregation, and were compared with the route's top over the guest in the perfect crystal. The median of three of our higher-energy boundaries stood for a polycrystal. Each was taken in its easiest direction, though a real polycrystal needs the harder ones too."], "members": [{"member": "Σ3 (112)[1-10] symmetric tilt boundary", "r²SCAN": 4.85, "PBEsol": 4.68, "RPBE": 4.37}, {"member": "Σ5 (310)[001] symmetric tilt boundary", "r²SCAN": 2.57, "PBEsol": 2.29, "RPBE": 2.35}, {"member": "Σ3 (111)[1-10] symmetric tilt boundary", "r²SCAN": 2.38, "PBEsol": 2.32, "RPBE": 2.1}, {"member": "Σ9 (114)[1-10] symmetric tilt boundary", "r²SCAN": 1.95, "PBEsol": 1.92, "RPBE": 1.82}, {"member": "Σ5 (210)[001] symmetric tilt boundary", "r²SCAN": 2.06, "PBEsol": 2.05, "RPBE": 1.98}], "agreement": {"margin": 0.05, "all methods": {"on_each_member's_sign": {"agree": 5, "disagree": 0}, "on_each_pair's_order": {"agree": 9, "disagree": 0, "too_close_to_tell": 1}}, "PBEsol against r²SCAN": {"on_each_member's_sign": {"agree": 5, "disagree": 0}, "on_each_pair's_order": {"agree": 9, "disagree": 0, "too_close_to_tell": 1}, "mean_difference": -0.11, "mean_absolute_difference_as_percent_of_the_mean_size": 4.0, "mean_absolute_difference_in_changes_between_members_as_percent_of_their_mean_size": 10.8}, "RPBE against r²SCAN": {"on_each_member's_sign": {"agree": 5, "disagree": 0}, "on_each_pair's_order": {"agree": 10, "disagree": 0}, "mean_difference": -0.238, "mean_absolute_difference_as_percent_of_the_mean_size": 8.6, "mean_absolute_difference_in_changes_between_members_as_percent_of_their_mean_size": 15.1}}}, {"quantity": "segregation energy of the lowest state, in eV (negative where it's bound)", "methods_and_checks": ["r²SCAN forms and saddles in the DFT code, from a learned potential's search, with the other methods as single points on those structures, scaled to their own lattices. They're at 0 K, with one defect in a small periodic cell. Each activation energy counts from the lowest state in its own cell, so a boundary that binds the mover can have a higher one than the crystal and still carry more. H, B, C, N and O were made to travel only as interstitials. This sort missed its lab check, of activation energies in metals. Differences between guests in one metal were off by 0.41 eV, or 148% of their measured size. Differences between metals' self-diffusion were off by 0.50 eV, or 54% of their measured size. Most guests' measurements are of the triple product, which includes segregation, and were compared with the route's top over the guest in the perfect crystal. The median of three of our higher-energy boundaries stood for a polycrystal. Each was taken in its easiest direction, though a real polycrystal needs the harder ones too."], "members": [{"member": "Σ3 (112)[1-10] symmetric tilt boundary", "r²SCAN": -0.45, "PBEsol": -0.38, "RPBE": -0.37}, {"member": "Σ5 (310)[001] symmetric tilt boundary", "r²SCAN": -0.75, "PBEsol": -0.7, "RPBE": -0.64}, {"member": "Σ3 (111)[1-10] symmetric tilt boundary", "r²SCAN": -1.49, "PBEsol": -1.29, "RPBE": -1.15}, {"member": "Σ9 (114)[1-10] symmetric tilt boundary", "r²SCAN": -1.25, "PBEsol": -1.17, "RPBE": -1.02}, {"member": "Σ5 (210)[001] symmetric tilt boundary", "r²SCAN": -1.68, "PBEsol": -1.57, "RPBE": -1.46}], "agreement": {"margin": 0.05, "all methods": {"on_each_member's_sign": {"agree": 5, "disagree": 0}, "on_each_pair's_order": {"agree": 10, "disagree": 0}}, "PBEsol against r²SCAN": {"on_each_member's_sign": {"agree": 5, "disagree": 0}, "on_each_pair's_order": {"agree": 10, "disagree": 0}, "mean_difference": 0.102, "mean_absolute_difference_as_percent_of_the_mean_size": 9.1, "mean_absolute_difference_in_changes_between_members_as_percent_of_their_mean_size": 10.6}, "RPBE against r²SCAN": {"on_each_member's_sign": {"agree": 5, "disagree": 0}, "on_each_pair's_order": {"agree": 10, "disagree": 0}, "mean_difference": 0.196, "mean_absolute_difference_as_percent_of_the_mean_size": 17.4, "mean_absolute_difference_in_changes_between_members_as_percent_of_their_mean_size": 20.0}}}, {"quantity": "activation energy in the easiest direction less the perfect crystal's, in eV", "methods_and_checks": ["r²SCAN forms and saddles in the DFT code, from a learned potential's search, with the other methods as single points on those structures, scaled to their own lattices. They're at 0 K, with one defect in a small periodic cell. Each activation energy counts from the lowest state in its own cell, so a boundary that binds the mover can have a higher one than the crystal and still carry more. H, B, C, N and O were made to travel only as interstitials. This sort missed its lab check, of activation energies in metals. Differences between guests in one metal were off by 0.41 eV, or 148% of their measured size. Differences between metals' self-diffusion were off by 0.50 eV, or 54% of their measured size. Most guests' measurements are of the triple product, which includes segregation, and were compared with the route's top over the guest in the perfect crystal. The median of three of our higher-energy boundaries stood for a polycrystal. Each was taken in its easiest direction, though a real polycrystal needs the harder ones too."], "members": [{"member": "Σ3 (112)[1-10] symmetric tilt boundary", "r²SCAN": -0.45, "PBEsol": -0.33, "RPBE": -0.39}, {"member": "Σ5 (310)[001] symmetric tilt boundary", "r²SCAN": -2.73, "PBEsol": -2.71, "RPBE": -2.41}, {"member": "Σ3 (111)[1-10] symmetric tilt boundary", "r²SCAN": -2.92, "PBEsol": -2.69, "RPBE": -2.66}, {"member": "Σ9 (114)[1-10] symmetric tilt boundary", "r²SCAN": -3.35, "PBEsol": -3.09, "RPBE": -2.93}, {"member": "Σ5 (210)[001] symmetric tilt boundary", "r²SCAN": -3.24, "PBEsol": -2.95, "RPBE": -2.78}], "agreement": {"margin": 0.05, "all methods": {"on_each_member's_sign": {"agree": 5, "disagree": 0}, "on_each_pair's_order": {"agree": 9, "disagree": 0, "too_close_to_tell": 1}}, "PBEsol against r²SCAN": {"on_each_member's_sign": {"agree": 5, "disagree": 0}, "on_each_pair's_order": {"agree": 9, "disagree": 0, "too_close_to_tell": 1}, "mean_difference": 0.184, "mean_absolute_difference_as_percent_of_the_mean_size": 7.2, "mean_absolute_difference_in_changes_between_members_as_percent_of_their_mean_size": 10.8}, "RPBE against r²SCAN": {"on_each_member's_sign": {"agree": 5, "disagree": 0}, "on_each_pair's_order": {"agree": 10, "disagree": 0}, "mean_difference": 0.304, "mean_absolute_difference_as_percent_of_the_mean_size": 12.0, "mean_absolute_difference_in_changes_between_members_as_percent_of_their_mean_size": 15.2}}}, {"quantity": "activation energy of that mover's dilute flux in the easiest direction less the perfect crystal's, in eV (with the segregation energy counted)", "methods_and_checks": ["r²SCAN forms and saddles in the DFT code, from a learned potential's search, with the other methods as single points on those structures, scaled to their own lattices. They're at 0 K, with one defect in a small periodic cell. Each activation energy counts from the lowest state in its own cell, so a boundary that binds the mover can have a higher one than the crystal and still carry more. H, B, C, N and O were made to travel only as interstitials. This sort missed its lab check, of activation energies in metals. Differences between guests in one metal were off by 0.41 eV, or 148% of their measured size. Differences between metals' self-diffusion were off by 0.50 eV, or 54% of their measured size. Most guests' measurements are of the triple product, which includes segregation, and were compared with the route's top over the guest in the perfect crystal. The median of three of our higher-energy boundaries stood for a polycrystal. Each was taken in its easiest direction, though a real polycrystal needs the harder ones too."], "members": [{"member": "Σ3 (112)[1-10] symmetric tilt boundary", "r²SCAN": -0.9, "PBEsol": -0.71, "RPBE": -0.76}, {"member": "Σ5 (310)[001] symmetric tilt boundary", "r²SCAN": -3.48, "PBEsol": -3.42, "RPBE": -3.05}, {"member": "Σ3 (111)[1-10] symmetric tilt boundary", "r²SCAN": -4.4, "PBEsol": -3.98, "RPBE": -3.81}, {"member": "Σ9 (114)[1-10] symmetric tilt boundary", "r²SCAN": -4.61, "PBEsol": -4.26, "RPBE": -3.96}, {"member": "Σ5 (210)[001] symmetric tilt boundary", "r²SCAN": -4.91, "PBEsol": -4.52, "RPBE": -4.24}], "agreement": {"margin": 0.05, "all methods": {"on_each_member's_sign": {"agree": 5, "disagree": 0}, "on_each_pair's_order": {"agree": 10, "disagree": 0}}, "PBEsol against r²SCAN": {"on_each_member's_sign": {"agree": 5, "disagree": 0}, "on_each_pair's_order": {"agree": 10, "disagree": 0}, "mean_difference": 0.282, "mean_absolute_difference_as_percent_of_the_mean_size": 7.7, "mean_absolute_difference_in_changes_between_members_as_percent_of_their_mean_size": 10.1}, "RPBE against r²SCAN": {"on_each_member's_sign": {"agree": 5, "disagree": 0}, "on_each_pair's_order": {"agree": 10, "disagree": 0}, "mean_difference": 0.496, "mean_absolute_difference_as_percent_of_the_mean_size": 13.6, "mean_absolute_difference_in_changes_between_members_as_percent_of_their_mean_size": 14.0}}}]}